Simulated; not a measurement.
{"subject": "Diffusion of S in place of Si, with one Si vacancy, along the (111) twin boundary of NiSi (MnP type)", "series": ["Vacancies, alone or with a guest, diffusing along the (111) twin boundary of NiSi (MnP type), in which the moving element changes", "Diffusion of S in place of Si, with one Si vacancy, along grain boundaries of NiSi (MnP type), in which the boundary changes"], "method": "Plane-wave PAW r²SCAN, at a cutoff of 480 eV, with no spin–orbit coupling, zero-point energy, tunnelling or entropy. The periodic cell has 240 sites and one defect, 10.1 Å from its images. Its size is fixed, as are the atoms at its second boundary, 12.7 Å away. The perfect crystal's cell has 96 sites, and meshes that are about as dense. A learned potential proposed the defect's forms and the hops between them, some of several atoms at once, within about 4.5 Å of the boundary. An optimiser of ours then relaxed on r²SCAN's forces the forms that might be lowest, and the forms and saddles of the lowest routes, aiming at 0.03 eV/Å, on 4 k-points and with a Gaussian smearing of 0.25 eV. Those runs had no spin. It passed by those of the host's hops that the potential, corrected by the case's DFT results, put about 0.3 eV or more under their route's top. Hops in which atoms pass from site to site in a ring round the cell, or that take an antisite about half its width from the rest of the defect, were left out. Each relaxed hop was traced from end to end, in steps that move no atom by more than about 1 Å, so a short one may have no points but its ends and its top. No frequencies were calculated. Each energy is a single point on 21 k-points, with a search for lower electronic states, extrapolated from a smearing of 0.15 eV. There the program solves a few k-points and interpolates to the rest, and the search's trials take a coarser mesh. The other methods are such single points on r²SCAN's deciding structures, on 21 k-points, scaled to their own volume of NiSi: PBEsol (360 eV, lengths × 0.9978) and RPBE (360 eV, lengths × 1.0162). Lengths, charges and moments are r²SCAN's. A route is a chain of hops that carries S on without end, at least partly along the named direction, and its migration barrier is its highest point over that defect's lowest form. A guest and its vacancy or extra atom travel together, within about half the cell's width, so routes on which they part are left out. Of the host's atoms only Si was sent from site to site, so forms and routes with antisites weren't sought, though any that turned up count. They could raise or lower the barrier. Each migration barrier counts from the lowest state in its own cell, so where the boundary binds the mover it can have a higher one than the crystal and still carry more.", "known_errors": "In random cases without a gap, a second search, twice as hard and on another potential, changed the easiest direction's value by 0.03 eV on average (2% of the mean value), and by over 0.1 eV in 4 of 32, and the other direction's by 0.02 eV on average (1% of the mean value), and by over 0.1 eV in 3 of 32. In tests, mostly of metals' grain boundaries, a new search in a cell of about twice the area changed the easiest direction's value by 0.15 eV on average (8% of the mean value), and by over 0.1 eV in 7 of 12, and the other direction's by 0.13 eV on average (6% of the mean value), and by over 0.1 eV in 3 of 11. One ordered boundary or interface at 0 K isn't a real one, which is more disordered and has many routes. ", "lab_check": "Too few measurements could be compared to pass or fail our migration barriers in conducting compounds. The mean error of r²SCAN was 1.56 eV for 3 loosely measured activation energies of guests in films of TiN (205% of their size, with all of ours too high). Such measurements disagree widely, and a film may have open gaps between its grains.", "clean_boundary": {"method": "r²SCAN", "crystal": "MnP type", "disorientation_deg": 83.43, "energy_J_m2": 0.748, "excess_volume_A": 0.21, "work_of_separation_J_m2": 3.09, "roomiest_hole_radius_A": 2.15, "roomiest_hole_radius_in_the_bulk_A": 1.93, "repeat_in_coincidence_cells": 1, "found_by": "A search of 1,863 trials on interatomic potentials, ranked by the learned PET-MAD, varied the grains' slide, the boundary's number of atoms and its repeat, at the crystal's composition. r²SCAN relaxed the lowest candidates, and this is the lowest of those that ended soundly, or the simplest that ties with it.", "parted_faces": "That work of separation is to the faces that its cut leaves. "}, "doubts": ["At the boundary a lone Si vacancy's lowest route passes through antisites in r²SCAN. Those weren't sought systematically beside the guest, so the guest's barrier may be too high, and its values don't compare with that vacancy's."], "in_the_perfect_crystal": [{"defect": "S in place of Si, with one Si vacancy", "searched": {"PET-MAD": {"starts": 53, "forms": 25, "paths": 126}, "r²SCAN": {"forms": 3, "paths": 2, "further_tops_looked_at": 4}}, "forms": [{"form": "A", "S": {"neighbours_A": {"Ni": [2.22, 2.23, 2.25, 2.34, 2.4, 2.48], "Si": [2.67]}, "next_atom_beyond_those_A": 3.19, "Voronoi_volume_A3": 13.1, "from_the_nearest_Si_site_A": 0.14, "Bader_charge_e": -0.64}, "emptiest_Si_site_before_it_was_emptied": {"neighbours_A": {"Ni": [2.26, 2.31, 2.31, 2.36, 2.39, 2.39], "Si": [2.65, 2.65]}, "next_atom_beyond_those_A": 3.16, "Voronoi_volume_A3": 12.3}, "nearest_atom_to_that_site_now_A": 2.26, "S_to_that_A": 2.53, "over_the_lowest_form_eV": {"r²SCAN": 0.0}}, {"form": "B", "S": {"neighbours_A": {"Ni": [2.19, 2.27, 2.31, 2.31, 2.37, 2.37]}, "next_atom_beyond_those_A": 2.76, "Voronoi_volume_A3": 12.3, "from_the_nearest_Si_site_A": 0.09, "Bader_charge_e": -0.63}, "emptiest_Si_site_before_it_was_emptied": {"neighbours_A": {"Ni": [2.26, 2.31, 2.31, 2.36, 2.39, 2.39], "Si": [2.65, 2.65]}, "next_atom_beyond_those_A": 3.16, "Voronoi_volume_A3": 12.3}, "nearest_atom_to_that_site_now_A": 2.3, "S_to_that_A": 4.47, "over_the_lowest_form_eV": {"r²SCAN": 0.34}}], "main_hops": [{"hop": 1, "between_forms": ["A", "A"], "atoms_that_move_A": [["S", 2.41]], "S_at_the_top": {"neighbours_A": {"Ni": [2.09, 2.13]}, "next_atom_beyond_those_A": 2.4, "Voronoi_volume_A3": 14.6, "Bader_charge_e": -0.7}, "top_over_its_two_ends_eV": {"r²SCAN": [1.22, 1.22]}, "top_over_the_lowest_form_eV": {"r²SCAN": 1.22}}, {"hop": 2, "between_forms": ["A", "B"], "atoms_that_move_A": [["Si", 3.17]], "Si_at_the_top": {"neighbours_A": {"Ni": [2.17, 2.17, 2.18, 2.33], "Si": [2.31, 2.52]}, "next_atom_beyond_those_A": 2.87, "Voronoi_volume_A3": 13.1, "Bader_charge_e": 0.48}, "top_over_its_two_ends_eV": {"r²SCAN": [1.47, 1.13]}, "top_over_the_lowest_form_eV": {"r²SCAN": 1.47}}], "lowest_route_in_any_direction": {"hops_in_a_repeat": 6, "repeat_A": 3.35, "highest_hop": 2, "migration_barrier_eV": {"r²SCAN": 1.47, "PBEsol": 1.56, "RPBE": 1.37}}}], "at_the_boundary": [{"defect": "S in place of Si, with one Si vacancy", "searched": {"PET-MAD": {"starts": 242, "forms": 245, "paths": 710}, "r²SCAN": {"forms": 28, "paths": 20, "further_tops_looked_at": 13}}, "forms": [{"form": "A", "S": {"height_A": 0.0, "neighbours_A": {"Ni": [2.23, 2.23, 2.27, 2.27, 2.28]}, "next_atom_beyond_those_A": 3.27, "Voronoi_volume_A3": 14.5, "from_the_nearest_Si_site_A": 1.49}, "emptiest_Si_site_before_it_was_emptied": {"height_A": 1.33, "neighbours_A": {"Ni": [2.24, 2.28, 2.3, 2.36, 2.38], "Si": [2.65, 2.65, 2.67]}, "next_atom_beyond_those_A": 3.18, "Voronoi_volume_A3": 13.1}, "nearest_atom_to_that_site_now_A": 1.49, "S_to_that_A": 1.49, "over_the_lowest_form_eV": {"r²SCAN": 0.0}}, {"form": "B", "S": {"height_A": 1.58, "neighbours_A": {"Ni": [2.27, 2.28, 2.29, 2.34, 2.38, 2.41]}, "next_atom_beyond_those_A": 2.74, "Voronoi_volume_A3": 12.7, "from_the_nearest_Si_site_A": 0.1}, "emptiest_Si_site_before_it_was_emptied": {"height_A": 1.3, "neighbours_A": {"Ni": [2.32, 2.32, 2.32, 2.32, 2.33, 2.46], "Si": [2.6, 2.65]}, "next_atom_beyond_those_A": 3.12, "Voronoi_volume_A3": 12.5}, "nearest_atom_to_that_site_now_A": 1.43, "S_to_that_A": 3.25, "host_atoms_well_off_their_sites": 1, "over_the_lowest_form_eV": {"r²SCAN": 1.12}}, {"form": "C", "S": {"height_A": 1.32, "neighbours_A": {"Ni": [2.23, 2.25, 2.27, 2.34, 2.36, 2.49], "Si": [2.69]}, "next_atom_beyond_those_A": 3.16, "Voronoi_volume_A3": 13.4, "from_the_nearest_Si_site_A": 0.11}, "emptiest_Si_site_before_it_was_emptied": {"height_A": 1.33, "neighbours_A": {"Ni": [2.24, 2.28, 2.3, 2.36, 2.38], "Si": [2.65, 2.65, 2.67]}, "next_atom_beyond_those_A": 3.18, "Voronoi_volume_A3": 13.1}, "nearest_atom_to_that_site_now_A": 2.21, "S_to_that_A": 2.58, "over_the_lowest_form_eV": {"r²SCAN": 1.18}}, {"form": "D", "S": {"height_A": 1.41, "neighbours_A": {"Ni": [2.21, 2.21, 2.26, 2.29, 2.42], "Si": [2.59, 2.8]}, "next_atom_beyond_those_A": 3.18, "Voronoi_volume_A3": 13.8, "from_the_nearest_Si_site_A": 0.11}, "emptiest_Si_site_before_it_was_emptied": {"height_A": 1.3, "neighbours_A": {"Ni": [2.32, 2.32, 2.32, 2.32, 2.33, 2.46], "Si": [2.6, 2.65]}, "next_atom_beyond_those_A": 3.12, "Voronoi_volume_A3": 12.5}, "nearest_atom_to_that_site_now_A": 2.27, "S_to_that_A": 2.57, "over_the_lowest_form_eV": {"r²SCAN": 1.27}}, {"form": "E", "S": {"height_A": 1.61, "neighbours_A": {"Ni": [2.2, 2.27, 2.31, 2.31, 2.37, 2.42]}, "next_atom_beyond_those_A": 2.78, "Voronoi_volume_A3": 12.6, "from_the_nearest_Si_site_A": 0.05}, "emptiest_Si_site_before_it_was_emptied": {"height_A": 1.65, "neighbours_A": {"Ni": [2.32, 2.32, 2.33, 2.37, 2.37, 2.4], "Si": [2.55, 2.68]}, "next_atom_beyond_those_A": 3.18, "Voronoi_volume_A3": 12.5}, "nearest_atom_to_that_site_now_A": 2.09, "S_to_that_A": 3.26, "host_atoms_well_off_their_sites": 2, "over_the_lowest_form_eV": {"r²SCAN": 2.44}}], "main_hops": [{"hop": 1, "between_forms": ["C", "D"], "atoms_that_move_A": [["S", 2.5]], "S_at_the_top": {"height_A": 0.99, "neighbours_A": {"Ni": [2.14, 2.15, 2.41, 2.7], "Si": [2.54, 2.71, 2.72]}, "next_atom_beyond_those_A": 3.11, "Voronoi_volume_A3": 15.2}, "top_over_its_two_ends_eV": {"r²SCAN": [1.36, 1.27]}, "top_over_the_lowest_form_eV": {"r²SCAN": 2.53}}, {"hop": 2, "between_forms": ["one that isn't listed", "one that isn't listed"], "atoms_that_move_A": [["Si", 1.75]], "Si_at_the_top": {"height_A": 2.91, "neighbours_A": {"Ni": [2.15, 2.18, 2.24, 2.25], "Si": [2.32, 2.56]}, "next_atom_beyond_those_A": 2.89, "Voronoi_volume_A3": 12.8}, "top_over_the_lowest_form_eV": {"r²SCAN": 2.56}}, {"hop": 3, "between_forms": ["E", "one that isn't listed"], "atoms_that_move_A": [["Si", 1.42], ["Si", 1.3]], "Si_at_the_top": {"height_A": 1.75, "neighbours_A": {"Ni": [2.2, 2.21, 2.23, 2.4, 2.51], "Si": [2.56, 2.63, 2.71, 2.73]}, "next_atom_beyond_those_A": 3.02, "Voronoi_volume_A3": 12.5}, "top_over_the_lowest_form_eV": {"r²SCAN": 2.58}}, {"hop": 4, "between_forms": ["B", "E"], "atoms_that_move_A": [["Si", 2.09]], "Si_at_the_top": {"height_A": 1.59, "neighbours_A": {"Ni": [2.18, 2.21, 2.21]}, "next_atom_beyond_those_A": 2.65, "Voronoi_volume_A3": 14.0}, "top_over_its_two_ends_eV": {"r²SCAN": [1.46, 0.14]}, "top_over_the_lowest_form_eV": {"r²SCAN": 2.58}}], "lowest_route_along_[1-10]": {"hops_in_a_repeat": 27, "repeat_A": {"[1-10]": 7.94, "normal to [1-10]": 6.23}, "highest_hop": 4, "migration_barrier_eV": {"r²SCAN": 2.58, "PBEsol": 2.62, "RPBE": 2.36}}, "lowest_route_along_the_normal_to_[1-10]": {"hops_in_a_repeat": 27, "repeat_A": {"[1-10]": 7.94, "normal to [1-10]": 6.23}, "highest_hop": 4, "migration_barrier_eV": {"r²SCAN": 2.58, "PBEsol": 2.62, "RPBE": 2.36}}}], "result": {"in the perfect crystal": {"migration_barrier_eV": {"r²SCAN": 1.47, "PBEsol": 1.56, "RPBE": 1.37}}, "along [1-10]": {"migration_barrier_eV": {"r²SCAN": 2.58, "PBEsol": 2.62, "RPBE": 2.36}}, "along the normal to [1-10]": {"migration_barrier_eV": {"r²SCAN": 2.58, "PBEsol": 2.62, "RPBE": 2.36}}, "segregation_energy_eV_negative_if_bound": {"r²SCAN": -1.14, "PBEsol": -1.15, "RPBE": -1.03}, "easiest_top_over_the_lowest_state_in_the_perfect_crystal_eV": {"r²SCAN": 1.44, "PBEsol": 1.47, "RPBE": 1.33}, "easiest_direction_less_the_perfect_crystal_eV": {"r²SCAN": 1.12, "PBEsol": 1.06, "RPBE": 0.99}, "agreement": "The methods agree on the sign. In r²SCAN, PBEsol and RPBE the migration barrier is higher along the boundary. They span 0.13 eV, or 12% of the largest.", "with_the_segregation_energy_counted": {"about": "That difference plus the segregation energy is the change in the activation energy of the flux that this defect carries, while it's dilute and in equilibrium with the perfect crystal. A strongly bound one soon fills its sites, and then gains less. Another defect may carry more.", "easiest_direction_less_the_perfect_crystal_eV": {"r²SCAN": -0.03, "PBEsol": -0.09, "RPBE": -0.04}, "agreement": "In PBEsol that flux has a lower activation energy along the boundary. In r²SCAN and RPBE the difference is within 0.05 eV of zero. They span 0.06 eV, or 67% of the largest."}, "log10_rates": {"about": "The common logarithm of (kT/h) exp(−E/kT), per second, with that migration barrier as E. The prefactor is assumed, and entropies and correlation are left out, so it may be off by a few powers of ten. It's for a defect that is already there.", "at_100_C": {"easiest direction": {"r²SCAN": -22.0, "PBEsol": -22.5, "RPBE": -19.0, "spread": 3.5}, "perfect crystal": {"r²SCAN": -7.0, "PBEsol": -8.2, "RPBE": -5.6, "spread": 2.6}}, "at_400_C": {"easiest direction": {"r²SCAN": -6.2, "PBEsol": -6.5, "RPBE": -4.5, "spread": 2.0}, "perfect crystal": {"r²SCAN": 2.1, "PBEsol": 1.5, "RPBE": 2.9, "spread": 1.4}}}}, "structures": {"of": "S in place of Si, with one Si vacancy, at the boundary, relaxed in r²SCAN", "cell_A": [[10.3848, 6.2326, 0.0], [-7.9396, 6.2326, 0.0], [0.0, 0.0, 25.4229]], "boundary_at_z_A": 12.71, "symbols": "Ni Ni Ni Ni Ni Ni Ni Ni Ni Ni Ni Ni Ni Ni Ni Ni Ni Ni Si Si Si Si Si Si Si Si Si Si Si Si Si Si Si Si Si Si Si Si Si Si Si Si Ni Ni Ni Ni Ni Ni Ni Ni Ni Ni Ni Ni Ni Ni Ni Ni Ni Ni Ni Ni Ni Ni Ni Ni Ni Ni Ni Ni Ni Ni Ni Ni Ni Ni Ni Ni Ni Ni Ni Ni Ni Ni Ni Ni Ni Ni Ni Ni Ni Ni Ni Ni Ni Ni Ni Ni Ni Ni Ni Ni Ni Ni Ni Ni Ni Ni Ni Ni Ni Ni Ni Ni Ni Ni Ni Ni Ni Ni Ni Ni Ni Ni Ni Ni Ni Ni Ni Ni Ni Ni Ni Ni Ni Ni Ni Ni Ni Ni Ni Ni Ni Ni Si Si Si Si Si Si Si Si Si Si Si Si Si Si Si Si Si Si Si Si Si Si Si Si Si Si Si Si Si Si Si Si Si Si Si Si Si Si Si Si Si Si Si Si Si Si Si Si Si Si Si Si Si Si Si Si Si Si Si Si Si Si Si Si Si Si Si Si Si Si Si Si Si Si Si Si Si Si Si Si Si Si Si Si Si Si Si Si Si Si Si Si Si Si S", "lowest_form_A": [[-0.79, 5.01, 0.0], [0.1, 1.31, 0.0], [2.18, 2.55, 1.3], [1.4, 5.04, 1.55], [1.4, 5.04, 23.87], [2.18, 2.55, 24.12], [-2.62, 11.25, 0.0], [-1.73, 7.55, 0.0], [0.35, 8.78, 1.3], [-0.43, 11.27, 1.55], [-0.43, 11.27, 23.87], [0.35, 8.78, 24.12], [3.48, 11.25, 0.0], [4.38, 7.55, 0.0], [6.46, 8.78, 1.3], [5.68, 11.27, 1.55], [5.68, 11.27, 23.87], [6.46, 8.78, 24.12], [3.91, 1.01, 1.13], [-0.04, 3.24, 1.3], [3.63, 4.26, 1.33], [1.5, 0.35, 1.65], [1.5, 0.35, 23.77], [3.63, 4.26, 24.09], [-0.04, 3.24, 24.12], [3.91, 1.01, 24.29], [2.08, 7.24, 1.13], [-1.87, 9.48, 1.3], [1.79, 10.5, 1.33], [-0.33, 6.58, 1.65], [-0.33, 6.58, 23.77], [1.79, 10.5, 24.09], [-1.87, 9.48, 24.12], [2.08, 7.24, 24.29], [8.19, 7.24, 1.13], [4.24, 9.48, 1.3], [7.9, 10.5, 1.33], [5.78, 6.58, 1.65], [5.78, 6.58, 23.77], [7.9, 10.5, 24.09], [4.24, 9.48, 24.12], [8.19, 7.24, 24.29], [5.38, 0.01, 2.49], [4.41, 2.53, 2.76], [0.42, 3.69, 3.68], [1.41, 0.01, 4.01], [3.54, 1.25, 5.0], [2.56, 3.74, 5.24], [-1.41, 4.96, 6.17], [5.67, 1.26, 6.54], [1.71, 2.48, 7.48], [0.74, 4.99, 7.71], [2.84, 6.19, 8.73], [3.84, 2.52, 9.05], [-0.16, 3.74, 9.89], [-1.14, 6.24, 10.24], [2.85, 1.16, 11.23], [2.03, 3.65, 11.43], [5.09, 1.22, 12.71], [4.19, 4.89, 12.71], [2.03, 3.65, 14.0], [2.85, 1.16, 14.19], [-1.14, 6.24, 15.18], [-0.16, 3.74, 15.53], [3.84, 2.52, 16.37], [2.84, 6.19, 16.7], [0.74, 4.99, 17.72], [1.71, 2.48, 17.95], [5.67, 1.26, 18.88], [-1.41, 4.96, 19.25], [2.56, 3.74, 20.18], [3.54, 1.25, 20.42], [1.41, 0.01, 21.41], [0.42, 3.69, 21.74], [4.41, 2.53, 22.66], [5.38, 0.01, 22.93], [3.55, 6.25, 2.49], [2.58, 8.76, 2.76], [-1.41, 9.93, 3.68], [-0.42, 6.25, 4.0], [1.72, 7.48, 4.99], [0.73, 9.98, 5.25], [-3.24, 11.19, 6.19], [3.84, 7.49, 6.55], [-0.12, 8.72, 7.48], [-1.1, 11.22, 7.74], [1.04, 12.45, 8.71], [2.02, 8.75, 9.05], [-1.96, 9.94, 9.96], [-2.94, 12.41, 10.26], [1.05, 7.39, 11.16], [0.31, 9.9, 11.41], [3.27, 7.4, 12.71], [2.39, 11.12, 12.71], [0.31, 9.9, 14.01], [1.05, 7.39, 14.26], [-2.95, 12.41, 15.16], [-1.96, 9.94, 15.47], [2.02, 8.75, 16.37], [1.04, 12.45, 16.71], [-1.1, 11.22, 17.68], [-0.12, 8.72, 17.94], [3.84, 7.49, 18.88], [-3.24, 11.19, 19.24], [0.73, 9.98, 20.17], [1.72, 7.48, 20.43], [-0.42, 6.24, 21.42], [-1.41, 9.93, 21.74], [2.58, 8.76, 22.66], [3.55, 6.25, 22.93], [9.66, 6.25, 2.49], [8.69, 8.76, 2.76], [4.7, 9.93, 3.69], [5.69, 6.24, 4.01], [7.82, 7.48, 5.0], [6.84, 9.97, 5.25], [2.87, 11.2, 6.19], [9.96, 7.5, 6.57], [5.98, 8.72, 7.5], [5.0, 11.22, 7.74], [7.13, 12.45, 8.7], [8.13, 8.76, 9.06], [4.18, 9.88, 9.95], [3.15, 12.4, 10.22], [7.2, 7.42, 11.21], [6.44, 9.89, 11.42], [9.56, 7.44, 12.71], [8.45, 11.14, 12.71], [6.44, 9.89, 14.01], [7.2, 7.42, 14.22], [3.14, 12.4, 15.2], [4.18, 9.88, 15.48], [8.13, 8.76, 16.36], [7.12, 12.45, 16.72], [5.0, 11.22, 17.68], [5.98, 8.72, 17.92], [9.96, 7.5, 18.86], [2.87, 11.2, 19.23], [6.84, 9.97, 20.17], [7.82, 7.48, 20.42], [5.69, 6.24, 21.42], [4.7, 9.93, 21.74], [8.69, 8.76, 22.66], [9.66, 6.25, 22.93], [2.13, 2.18, 3.51], [1.81, 5.48, 3.81], [4.28, 4.5, 3.9], [-0.31, 1.53, 4.27], [0.3, 3.42, 5.97], [1.82, 0.5, 6.34], [2.45, 5.73, 6.39], [3.96, 2.79, 6.76], [4.57, 4.68, 8.48], [0.02, 1.73, 8.91], [2.43, 0.75, 8.97], [2.1, 4.02, 9.24], [2.76, 5.82, 11.07], [4.32, 2.98, 11.4], [0.31, 5.18, 11.57], [0.31, 5.18, 13.85], [4.32, 2.98, 14.03], [2.2, -1.07, 13.86], [2.76, 5.82, 14.35], [2.1, 4.02, 16.19], [2.43, 0.75, 16.45], [0.02, 1.73, 16.51], [4.57, 4.68, 16.95], [3.96, 2.79, 18.66], [2.45, 5.73, 19.03], [1.82, 0.5, 19.08], [0.3, 3.43, 19.45], [-0.31, 1.53, 21.16], [4.28, 4.5, 21.53], [1.81, 5.48, 21.61], [2.13, 2.18, 21.92], [0.3, 8.41, 3.5], [-0.02, 11.72, 3.82], [2.45, 10.73, 3.9], [-2.14, 7.77, 4.25], [-1.53, 9.67, 5.97], [-0.01, 6.73, 6.32], [0.62, 11.97, 6.41], [2.13, 9.02, 6.76], [2.77, 10.92, 8.49], [-1.84, 7.97, 8.83], [0.62, 6.96, 8.91], [0.32, 10.29, 9.21], [0.99, 12.12, 11.09], [-1.17, 8.21, 11.38], [2.51, 9.17, 11.41], [-1.42, 11.45, 11.58], [-1.42, 11.45, 13.84], [2.51, 9.17, 14.01], [-1.17, 8.21, 14.04], [0.99, 12.12, 14.33], [0.32, 10.29, 16.21], [0.61, 6.97, 16.51], [-1.85, 7.97, 16.6], [2.77, 10.92, 16.93], [2.13, 9.02, 18.66], [0.62, 11.97, 19.01], [-0.01, 6.73, 19.11], [-1.53, 9.67, 19.45], [-2.14, 7.77, 21.17], [2.45, 10.73, 21.52], [-0.02, 11.72, 21.6], [0.3, 8.41, 21.92], [6.41, 8.41, 3.51], [6.09, 11.71, 3.82], [8.55, 10.73, 3.89], [3.97, 7.77, 4.26], [4.58, 9.67, 5.98], [6.1, 6.73, 6.33], [6.72, 11.96, 6.4], [8.24, 9.02, 6.77], [8.85, 10.94, 8.46], [4.27, 7.91, 8.84], [6.74, 6.97, 8.94], [6.43, 10.29, 9.22], [7.04, 12.12, 11.06], [4.97, 8.18, 11.39], [8.71, 9.18, 11.42], [4.64, 11.4, 11.57], [8.71, 9.18, 14.0], [4.97, 8.18, 14.04], [7.04, 12.12, 14.36], [6.43, 10.29, 16.2], [6.74, 6.97, 16.48], [4.27, 7.91, 16.58], [8.85, 10.94, 16.97], [8.24, 9.02, 18.65], [6.72, 11.96, 19.02], [6.1, 6.73, 19.09], [4.58, 9.67, 19.44], [3.97, 7.77, 21.17], [8.56, 10.73, 21.53], [6.09, 11.71, 21.61], [6.41, 8.41, 21.92], [1.32, 1.97, 12.71]], "top_of_the_easiest_route_A": [[-0.79, 5.01, 0.0], [0.1, 1.31, 0.0], [2.18, 2.55, 1.3], [1.4, 5.04, 1.55], [1.4, 5.04, 23.87], [2.18, 2.55, 24.12], [-2.62, 11.25, 0.0], [-1.73, 7.55, 0.0], [0.35, 8.78, 1.3], [-0.43, 11.27, 1.55], [-0.43, 11.27, 23.87], [0.35, 8.78, 24.12], [3.48, 11.25, 0.0], [4.38, 7.55, 0.0], [6.46, 8.78, 1.3], [5.68, 11.27, 1.55], [5.68, 11.27, 23.87], [6.46, 8.78, 24.12], [3.91, 1.01, 1.13], [-0.04, 3.24, 1.3], [3.63, 4.26, 1.33], [1.5, 0.35, 1.65], [1.5, 0.35, 23.77], [3.63, 4.26, 24.09], [-0.04, 3.24, 24.12], [3.91, 1.01, 24.29], [2.08, 7.24, 1.13], [-1.87, 9.48, 1.3], [1.79, 10.5, 1.33], [-0.33, 6.58, 1.65], [-0.33, 6.58, 23.77], [1.79, 10.5, 24.09], [-1.87, 9.48, 24.12], [2.08, 7.24, 24.29], [8.19, 7.24, 1.13], [4.24, 9.48, 1.3], [7.9, 10.5, 1.33], [5.78, 6.58, 1.65], [5.78, 6.58, 23.77], [7.9, 10.5, 24.09], [4.24, 9.48, 24.12], [8.19, 7.24, 24.29], [5.38, 0.01, 2.49], [4.41, 2.52, 2.76], [0.42, 3.7, 3.67], [1.41, 0.0, 4.0], [3.54, 1.24, 4.99], [2.56, 3.74, 5.24], [-1.4, 4.96, 6.18], [5.68, 1.26, 6.54], [1.71, 2.45, 7.43], [0.73, 4.97, 7.74], [2.82, 6.2, 8.74], [3.87, 2.48, 8.97], [-0.1, 3.68, 9.93], [-1.1, 6.21, 10.22], [2.87, 1.15, 11.2], [2.05, 3.69, 11.4], [5.14, 1.06, 12.72], [4.32, 4.83, 12.14], [2.06, 3.56, 14.04], [2.86, 1.12, 14.17], [-1.12, 6.22, 15.1], [-0.12, 3.7, 15.44], [3.88, 2.52, 16.42], [2.87, 6.2, 16.8], [0.75, 4.99, 17.68], [1.72, 2.49, 17.95], [5.69, 1.26, 18.87], [-1.39, 4.98, 19.23], [2.57, 3.74, 20.19], [3.55, 1.24, 20.43], [1.42, 0.01, 21.42], [0.43, 3.7, 21.75], [4.41, 2.53, 22.66], [5.39, 0.02, 22.94], [3.55, 6.24, 2.48], [2.58, 8.76, 2.76], [-1.41, 9.92, 3.67], [-0.42, 6.24, 4.0], [1.72, 7.47, 5.0], [0.73, 9.97, 5.24], [-3.24, 11.19, 6.17], [3.84, 7.49, 6.53], [-0.13, 8.71, 7.47], [-1.1, 11.22, 7.7], [1.03, 12.43, 8.7], [2.0, 8.75, 9.06], [-1.94, 9.95, 9.97], [-2.89, 12.44, 10.15], [1.02, 7.35, 11.2], [0.3, 9.85, 11.4], [3.23, 7.36, 12.69], [2.35, 11.1, 12.73], [0.23, 9.96, 13.98], [0.93, 7.49, 14.2], [-2.82, 12.47, 15.38], [-1.94, 9.99, 15.5], [2.02, 8.74, 16.37], [1.06, 12.44, 16.73], [-1.09, 11.23, 17.71], [-0.13, 8.71, 17.91], [3.86, 7.51, 18.94], [-3.22, 11.2, 19.28], [0.74, 9.97, 20.17], [1.72, 7.48, 20.43], [-0.41, 6.25, 21.41], [-1.41, 9.93, 21.74], [2.58, 8.76, 22.67], [3.56, 6.25, 22.95], [9.66, 6.24, 2.48], [8.69, 8.76, 2.76], [4.7, 9.92, 3.67], [5.69, 6.24, 4.0], [7.82, 7.48, 4.99], [6.84, 9.96, 5.24], [2.87, 11.18, 6.18], [9.96, 7.48, 6.52], [5.98, 8.72, 7.46], [5.01, 11.2, 7.72], [7.15, 12.43, 8.71], [8.14, 8.75, 9.04], [4.15, 9.9, 9.95], [3.18, 12.42, 10.21], [7.18, 7.4, 11.16], [6.39, 9.88, 11.41], [9.36, 7.43, 12.7], [8.43, 11.08, 12.74], [6.33, 9.84, 14.02], [7.16, 7.42, 14.29], [3.18, 12.4, 15.23], [4.13, 9.89, 15.46], [8.17, 8.78, 16.4], [7.15, 12.44, 16.71], [5.0, 11.21, 17.69], [6.0, 8.75, 18.0], [9.97, 7.51, 18.89], [2.87, 11.2, 19.24], [6.85, 9.98, 20.19], [7.84, 7.49, 20.45], [5.7, 6.25, 21.43], [4.7, 9.94, 21.77], [8.69, 8.76, 22.66], [9.66, 6.25, 22.93], [2.13, 2.17, 3.5], [1.82, 5.48, 3.81], [4.28, 4.5, 3.89], [-0.3, 1.53, 4.24], [0.3, 3.43, 5.95], [1.83, 0.46, 6.31], [2.46, 5.72, 6.43], [3.97, 2.79, 6.73], [4.58, 4.65, 8.47], [0.01, 1.7, 8.8], [2.48, 0.72, 8.91], [2.15, 3.93, 9.16], [0.66, 1.95, 11.34], [0.18, 5.11, 11.66], [0.6, 5.29, 13.89], [3.75, 2.73, 12.67], [0.61, 1.89, 14.08], [3.83, 4.85, 14.3], [2.17, 4.04, 16.21], [2.49, 0.75, 16.49], [0.02, 1.72, 16.6], [4.58, 4.67, 17.01], [3.97, 2.78, 18.68], [2.46, 5.74, 19.04], [1.83, 0.5, 19.1], [0.32, 3.45, 19.45], [-0.3, 1.55, 21.18], [4.28, 4.5, 21.55], [1.82, 5.49, 21.62], [2.14, 2.18, 21.92], [0.31, 8.4, 3.51], [-0.02, 11.71, 3.81], [2.44, 10.72, 3.89], [-2.14, 7.76, 4.25], [-1.53, 9.66, 5.96], [-0.01, 6.72, 6.32], [0.62, 11.96, 6.38], [2.13, 9.02, 6.76], [2.75, 10.9, 8.47], [-1.85, 7.98, 8.86], [0.59, 6.99, 8.89], [0.28, 10.27, 9.2], [0.98, 12.08, 11.06], [-1.22, 8.2, 11.38], [2.5, 9.18, 11.42], [-1.39, 11.43, 11.56], [-1.48, 11.49, 13.83], [2.46, 9.14, 14.0], [-1.28, 8.28, 14.04], [0.97, 12.12, 14.38], [0.31, 10.28, 16.2], [0.64, 6.96, 16.43], [-1.84, 7.97, 16.54], [2.75, 10.88, 16.96], [2.13, 9.01, 18.66], [0.62, 11.98, 19.04], [0.01, 6.74, 19.08], [-1.52, 9.66, 19.44], [-2.14, 7.77, 21.16], [2.45, 10.73, 21.53], [-0.01, 11.71, 21.61], [0.3, 8.41, 21.92], [6.41, 8.4, 3.5], [6.09, 11.7, 3.81], [8.56, 10.73, 3.89], [3.97, 7.76, 4.24], [4.58, 9.66, 5.95], [6.09, 6.72, 6.31], [6.73, 11.95, 6.39], [8.25, 9.02, 6.75], [8.86, 10.91, 8.46], [4.27, 7.94, 8.81], [6.75, 6.98, 8.88], [6.43, 10.26, 9.2], [7.05, 12.07, 11.04], [4.96, 8.16, 11.4], [8.61, 9.2, 11.4], [4.64, 11.42, 11.58], [4.62, 11.4, 13.84], [8.58, 9.19, 14.02], [4.88, 8.1, 14.08], [7.02, 12.05, 14.38], [6.42, 10.27, 16.22], [6.81, 7.03, 16.61], [4.27, 7.96, 16.66], [8.89, 10.95, 16.92], [8.26, 9.05, 18.68], [6.73, 11.96, 19.02], [6.11, 6.74, 19.13], [4.58, 9.68, 19.48], [3.97, 7.78, 21.2], [8.57, 10.74, 21.53], [6.1, 11.72, 21.61], [6.42, 8.41, 21.92], [2.76, 5.86, 11.04]]}, "run_times": ["search for forms and paths on the learned potential PET-MAD (239 atoms): 9,354 s on 16 vCPUs (AMD EPYC).", "r²SCAN relaxations of forms, paths and saddles in the DFT code, 18 runs (239 atoms): 11 to 115 s each on one H100.", "force constants on the learned potential PET-MAD, from which DFT's optimiser starts, 14 runs (239 atoms): 127 to 382 s each on 8 vCPUs (AMD EPYC, Intel Xeon).", "search for forms and paths on the learned potential PET-MAD, 12 runs (95 to 239 atoms): 2 to 643 s each on 8 vCPUs (AMD EPYC, Intel Xeon).", "r²SCAN single point, with a search for lower electronic states, in the DFT code, 9 runs (239 atoms): 59 to 80 s each on one H100.", "PBEsol stresses of the perfect crystal, for its lattice, in the DFT code (8 atoms): 54 s on 16 vCPUs (AMD EPYC).", "PBEsol single point, with a search for lower electronic states, in the DFT code, 3 runs (239 atoms): 31 s each on one H100.", "RPBE stresses of the perfect crystal, for its lattice, in the DFT code (8 atoms): 49 s on 16 vCPUs (AMD EPYC).", "RPBE single point, with a search for lower electronic states, in the DFT code, 3 runs (239 atoms): 32 to 36 s each on one H100.", "r²SCAN single point, with a search for lower electronic states, in the DFT code (240 atoms): 58 s on one H200.", "PBEsol single point, with a search for lower electronic states, in the DFT code (240 atoms): 27 s on one H200.", "RPBE single point, with a search for lower electronic states, in the DFT code (240 atoms): 39 s on one H200.", "r²SCAN relaxations of forms, paths and saddles in the DFT code, 6 runs (95 atoms): 68 to 523 s each on 8 vCPUs (AMD EPYC, Intel Xeon).", "r²SCAN single point, with a search for lower electronic states, in the DFT code, 5 runs (95 to 96 atoms): 357 to 1,185 s each on 8 vCPUs (AMD EPYC, Intel Xeon).", "PBEsol single point, with a search for lower electronic states, in the DFT code, 3 runs (95 to 96 atoms): 172 to 658 s each on 8 vCPUs (AMD EPYC, Intel Xeon).", "RPBE single point, with a search for lower electronic states, in the DFT code, 3 runs (95 to 96 atoms): 156 to 217 s each on 8 vCPUs (AMD EPYC)."]}